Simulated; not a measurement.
{"series": "The (10-11) films of TaSi2 (C40) with both faces ending in Si that, as cut, lies 0.67 Å above the next layer, of Si", "what_changes": "the thickness", "about": "These values are gathered from the members' own records, and the series may have further members that aren't given here. A pair of members is compared in the methods that have both. The methods disagree on it if two put it in opposite orders, each by more than any stated margin, and it's otherwise too close to tell if one is within that margin. Signs are counted likewise. A percentage is null where the mean size is within the margin. Agreement between methods doesn't show that they're right.", "quantities": [{"quantity": "the ballistic conductance per area along [1-210], in 1/(fΩ m²)", "methods_and_checks": [{"for": ["0.43 nm, of Ta3Si8"], "about": "Plane-wave DFT in VASP, for perfect, free-standing cuts through the crystal, relaxed in r²SCAN in their shortest repeat, and scaled to each other method's lattice. Sizes are nominal. The ballistic conductance counts the open channels at 300 K, and isn't a resistivity. It hasn't been checked against measurements."}, {"for": ["0.78 nm, of Ta6Si14", "1.13 nm, of Ta9Si20"], "about": "Plane-wave DFT in VASP, for perfect, free-standing cuts through the crystal, relaxed in r²SCAN in their shortest repeat, and scaled to each other method's lattice. PBEsol+SOC has spin–orbit coupling. Sizes are nominal. The ballistic conductance counts the open channels at 300 K, and isn't a resistivity. It hasn't been checked against measurements."}], "members": [{"member": "0.43 nm, of Ta3Si8", "note": "It has moments in r²SCAN, unlike the bulk in these runs. r²SCAN tends to overestimate a metal's moments, so they may be too large or spurious. The methods differ by over half on the largest moment, which is part of their spread. In r²SCAN the conductance changes by over half within 0.1 eV of the chemical potential, so a small error in the levels would move it much.", "r²SCAN": 0.213, "PBEsol": 0.457, "RPBE": 0.305}, {"member": "0.78 nm, of Ta6Si14", "r²SCAN": 0.205, "PBEsol": 0.186, "RPBE": 0.191, "PBEsol+SOC": 0.173}, {"member": "1.13 nm, of Ta9Si20", "r²SCAN": 0.258, "PBEsol": 0.253, "RPBE": 0.252, "PBEsol+SOC": 0.229}], "agreement": {"margin": 0.01, "all methods": {"on_each_member's_sign": {"agree": 3, "disagree": 0}, "on_each_pair's_order": {"agree": 1, "disagree": 1, "too_close_to_tell": 1}}, "PBEsol against r²SCAN": {"on_each_member's_sign": {"agree": 3, "disagree": 0}, "on_each_pair's_order": {"agree": 1, "disagree": 1, "too_close_to_tell": 1}, "mean_difference": 0.0733, "mean_absolute_difference_as_percent_of_the_mean_size": 39.6, "mean_absolute_difference_in_changes_between_members_as_percent_of_their_mean_size": 496.2}, "RPBE against r²SCAN": {"on_each_member's_sign": {"agree": 3, "disagree": 0}, "on_each_pair's_order": {"agree": 1, "disagree": 1, "too_close_to_tell": 1}, "mean_difference": 0.024, "mean_absolute_difference_as_percent_of_the_mean_size": 16.6, "mean_absolute_difference_in_changes_between_members_as_percent_of_their_mean_size": 200.0}, "PBEsol+SOC against r²SCAN": {"on_each_member's_sign": {"agree": 2, "disagree": 0}, "on_each_pair's_order": {"agree": 1, "disagree": 0}, "mean_difference": -0.0305, "mean_absolute_difference_as_percent_of_the_mean_size": 13.2, "mean_absolute_difference_in_changes_between_members_as_percent_of_their_mean_size": 5.7}}}, {"quantity": "the ballistic conductance per area along [11-2-3], in 1/(fΩ m²)", "methods_and_checks": [{"for": ["0.43 nm, of Ta3Si8"], "about": "Plane-wave DFT in VASP, for perfect, free-standing cuts through the crystal, relaxed in r²SCAN in their shortest repeat, and scaled to each other method's lattice. Sizes are nominal. The ballistic conductance counts the open channels at 300 K, and isn't a resistivity. It hasn't been checked against measurements."}, {"for": ["0.78 nm, of Ta6Si14", "1.13 nm, of Ta9Si20"], "about": "Plane-wave DFT in VASP, for perfect, free-standing cuts through the crystal, relaxed in r²SCAN in their shortest repeat, and scaled to each other method's lattice. PBEsol+SOC has spin–orbit coupling. Sizes are nominal. The ballistic conductance counts the open channels at 300 K, and isn't a resistivity. It hasn't been checked against measurements."}], "members": [{"member": "0.43 nm, of Ta3Si8", "note": "It has moments in r²SCAN, unlike the bulk in these runs. r²SCAN tends to overestimate a metal's moments, so they may be too large or spurious. The methods differ by over half on the largest moment, which is part of their spread. In r²SCAN the conductance changes by over half within 0.1 eV of the chemical potential, so a small error in the levels would move it much.", "r²SCAN": 0.192, "PBEsol": 0.437, "RPBE": 0.299}, {"member": "0.78 nm, of Ta6Si14", "r²SCAN": 0.19, "PBEsol": 0.197, "RPBE": 0.19, "PBEsol+SOC": 0.19}, {"member": "1.13 nm, of Ta9Si20", "r²SCAN": 0.276, "PBEsol": 0.278, "RPBE": 0.275, "PBEsol+SOC": 0.262}], "agreement": {"margin": 0.01, "all methods": {"on_each_member's_sign": {"agree": 3, "disagree": 0}, "on_each_pair's_order": {"agree": 1, "disagree": 1, "too_close_to_tell": 1}}, "PBEsol against r²SCAN": {"on_each_member's_sign": {"agree": 3, "disagree": 0}, "on_each_pair's_order": {"agree": 1, "disagree": 1, "too_close_to_tell": 1}, "mean_difference": 0.0847, "mean_absolute_difference_as_percent_of_the_mean_size": 38.6, "mean_absolute_difference_in_changes_between_members_as_percent_of_their_mean_size": 282.6}, "RPBE against r²SCAN": {"on_each_member's_sign": {"agree": 3, "disagree": 0}, "on_each_pair's_order": {"agree": 1, "disagree": 1, "too_close_to_tell": 1}, "mean_difference": 0.0353, "mean_absolute_difference_as_percent_of_the_mean_size": 16.4, "mean_absolute_difference_in_changes_between_members_as_percent_of_their_mean_size": 125.6}, "PBEsol+SOC against r²SCAN": {"on_each_member's_sign": {"agree": 2, "disagree": 0}, "on_each_pair's_order": {"agree": 1, "disagree": 0}, "mean_difference": -0.007, "mean_absolute_difference_as_percent_of_the_mean_size": 3.0, "mean_absolute_difference_in_changes_between_members_as_percent_of_their_mean_size": 16.3}}}, {"quantity": "the excess energy over the bulk and any surplus element, for the nominal surface, as a mean of both faces, in J/m²", "methods_and_checks": [{"for": ["0.43 nm, of Ta3Si8"], "about": "Plane-wave DFT in VASP, for perfect, free-standing cuts through the crystal, relaxed in r²SCAN in their shortest repeat, and scaled to each other method's lattice. Sizes are nominal. The ballistic conductance counts the open channels at 300 K, and isn't a resistivity. It hasn't been checked against measurements."}, {"for": ["0.78 nm, of Ta6Si14", "1.13 nm, of Ta9Si20"], "about": "Plane-wave DFT in VASP, for perfect, free-standing cuts through the crystal, relaxed in r²SCAN in their shortest repeat, and scaled to each other method's lattice. PBEsol+SOC has spin–orbit coupling. Sizes are nominal. The ballistic conductance counts the open channels at 300 K, and isn't a resistivity. It hasn't been checked against measurements."}], "members": [{"member": "0.43 nm, of Ta3Si8", "note": "It has moments in r²SCAN, unlike the bulk in these runs. r²SCAN tends to overestimate a metal's moments, so they may be too large or spurious. The methods differ by over half on the largest moment, which is part of their spread. In r²SCAN the conductance changes by over half within 0.1 eV of the chemical potential, so a small error in the levels would move it much.", "r²SCAN": 2.07, "PBEsol": 2.15, "RPBE": 1.78}, {"member": "0.78 nm, of Ta6Si14", "r²SCAN": 2.13, "PBEsol": 2.2, "RPBE": 1.83}, {"member": "1.13 nm, of Ta9Si20", "r²SCAN": 2.11, "PBEsol": 2.18, "RPBE": 1.8}], "agreement": {"margin": 0.03, "all methods": {"on_each_member's_sign": {"agree": 3, "disagree": 0}, "on_each_pair's_order": {"agree": 1, "disagree": 0, "too_close_to_tell": 2}}, "PBEsol against r²SCAN": {"on_each_member's_sign": {"agree": 3, "disagree": 0}, "on_each_pair's_order": {"agree": 1, "disagree": 0, "too_close_to_tell": 2}, "mean_difference": 0.0733, "mean_absolute_difference_as_percent_of_the_mean_size": 3.5, "mean_absolute_difference_in_changes_between_members_as_percent_of_their_mean_size": 16.7}, "RPBE against r²SCAN": {"on_each_member's_sign": {"agree": 3, "disagree": 0}, "on_each_pair's_order": {"agree": 1, "disagree": 0, "too_close_to_tell": 2}, "mean_difference": -0.3, "mean_absolute_difference_as_percent_of_the_mean_size": 14.3, "mean_absolute_difference_in_changes_between_members_as_percent_of_their_mean_size": 33.3}}}]}